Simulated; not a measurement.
{"property": "segregation of a dopant, solute or vacancy to a planar fault", "host": "BP", "host_structure": "zinc-blende", "fault": "coherent twin boundary on (1 1 1)", "guest": "Ga on a site of B, neutral", "series": ["Guests on sites of B at the coherent twin boundary on (1 1 1) in zinc-blende BP"], "definition": "A segregation energy is that of the cell with the guest at a site, less that with it at the reference, 8.8 Å from the fault's middle. A negative one means that the fault binds the guest. The twin is a rotated one, which keeps the crystal's polarity. The record is for this charge alone, which needn't be the stable one.", "method": "r²SCAN in VASP 6.6.1, with plane waves and PAW, in a fixed periodic cell of 336 sites, in which the faults lie 18 Å apart and the guest 11.1 Å from its images. The learned potential PET-MAD, which knows no charge, relaxed 24 starts, with the guest or its neighbours pushed off each site. r²SCAN relaxed every atom, from each ideal site, shaken and without symmetry. It took the PAW files P, B and Ga_d, and our own optimiser moved the atoms. Any Bader charges are critic2's, on VASP's grid, and any moments are within the PAW spheres. The plane waves had a cutoff of 400 eV, with Gaussian smearing of 0.01 eV, and energies are taken to zero width. The k-mesh was 2×2×1, shifted off Γ. Each final structure was run with and without spin, unless it had closed shells and a gap of over 0.4 eV, and the lower state kept. HSE06 and PBEsol repeated the main sites as single points on r²SCAN's structures, at 400 and 400 eV. The structures were scaled by 0.998 for PBEsol, which brings the pure host to that functional's own volume. HSE06 began from r²SCAN's spin, at the one k-point (¼, ¼, ¼) and with a coarser grid for the orbitals, and its energies add r²SCAN's change from those to its own mesh and grid. There is no spin–orbit coupling, and no vibration or temperature. Neighbours are listed out to 2.39 Å, or to 1.22 times the nearest one's distance if that is more. The clean fault's and the perfect crystal's values are from smaller cells, with their own meshes and cutoffs.", "known_errors": "No segregation energy has been checked against a measurement. Wider or longer cells moved ten guests' energies by 0.003 eV (3%) on average, and at most by 0.019. A search with about three times the starts, and harder shakes, changed one of 32 cases drawn at random by over 0.01 eV: an interstitial H, by 0.08. None of those guests had a lone pair. Any checks and tests that are quoted were made in another program, our DFT code, on like cells. On 33 cases in semiconductors, the two programs' segregation energies differed on average by 0.005 eV (2%) in r²SCAN and 0.004 (2%) in HSE06, and at most by 0.04 of 1.5 eV.", "segregation_energy_on_the_site_nearest_the_fault's_middle_eV": {"r2SCAN": -0.123, "HSE06": -0.117, "PBEsol": -0.118}, "agreement": "The methods agree on the sign. They span 0.006, or 5% of their mean size.", "sites": [{"height_ang": -0.99, "segregation_energy_eV": {"r2SCAN": -0.123, "HSE06": -0.117, "PBEsol": -0.118}, "r2SCAN": {"without_the_guest": {"stacking": "hexagonal", "neighbours_ang": "3 P at 1.963, 1 P at 1.986"}, "neighbours_ang": "3 P at 2.196, 1 P at 2.210", "move_off_the_site_ang": 0.01, "bader_charge_e": 0.7, "gap_on_a_mesh_that_misses_the_band_edges_eV": 1.75}}, {"height_ang": 1.65, "segregation_energy_eV": {"r2SCAN": -0.073, "HSE06": -0.07, "PBEsol": -0.068}, "r2SCAN": {"without_the_guest": {"stacking": "cubic", "neighbours_ang": "4 P at 1.963"}, "neighbours_ang": "1 P at 2.195, 3 P at 2.200", "move_off_the_site_ang": 0.0, "bader_charge_e": 0.8, "gap_on_a_mesh_that_misses_the_band_edges_eV": 1.74}}, {"height_ang": -3.61, "segregation_energy_eV": {"r2SCAN": 0.02}, "r2SCAN": {"without_the_guest": {"stacking": "cubic", "neighbours_ang": "4 P at 1.962"}, "neighbours_ang": "4 P at 2.192", "move_off_the_site_ang": 0.01, "gap_on_a_mesh_that_misses_the_band_edges_eV": 1.76}}, {"height_ang": 4.26, "segregation_energy_eV": {"r2SCAN": 0.006}, "r2SCAN": {"without_the_guest": {"stacking": "cubic", "neighbours_ang": "4 P at 1.962"}, "neighbours_ang": "4 P at 2.194", "move_off_the_site_ang": 0.01, "bader_charge_e": 0.8, "gap_on_a_mesh_that_misses_the_band_edges_eV": 1.75}}, {"height_ang": 6.88, "segregation_energy_eV": {"r2SCAN": 0.001}, "r2SCAN": {"without_the_guest": {"stacking": "cubic", "neighbours_ang": "4 P at 1.962"}, "neighbours_ang": "4 P at 2.194", "move_off_the_site_ang": 0.01, "bader_charge_e": 0.8, "gap_on_a_mesh_that_misses_the_band_edges_eV": 1.76}}, {"height_ang": -8.84, "role": "the reference", "stands_at_eV": 0.0, "r2SCAN": {"without_the_guest": {"stacking": "cubic", "neighbours_ang": "4 P at 1.962"}, "neighbours_ang": "4 P at 2.194", "move_off_the_site_ang": 0.0, "bader_charge_e": 0.8, "gap_on_a_mesh_that_misses_the_band_edges_eV": 1.76}}], "change_in_the_fault's_energy_for_each_percent_of_those_sites_mJ_per_m2": {"about": "It's an estimate for dilute guests spread at random, with no segregation. One part sums the energies on the 4 atomic planes of B nearest the fault, and is uncertain by about 0.4, from the reference alone. The other is from the fault's own stress, as each per cent changes the lattice by +0.21%, taken as alike along all axes.", "r2SCAN": -0.1, "its_parts": {"from_the_sites": -3.1, "from_the_lattice": 2.9}}, "relaxation_volume_at_the_reference_from_the_cell's_pressure_r2SCAN_ang3": 14.6, "clean_fault_r2SCAN": {"energy_mJ_per_m2": 18.8, "expansion_along_the_normal_ang": 0.023, "volume_for_each_site_ang3": 11.65}, "perfect_crystal_r2SCAN": {"space_group": "F-43m (216)", "unstrained_cell_to_which_the_indices_refer": {"a_ang": 4.532, "b_ang": 4.532, "c_ang": 4.532, "alpha": 90.0, "beta": 90.0, "gamma": 90.0}, "bulk_modulus_at_fixed_shape_and_sites_GPa": 170, "unstrained_gap_on_its_own_denser_mesh_eV": 1.44}, "structures_r2SCAN": {"about": "The atoms are those nearest the guest, in Å from it, with z along the fault's normal.", "cell_ang": [[9.614, -5.551, 0.0], [0.0, 11.101, 0.0], [0.0, 0.0, 36.678]], "at_a_height_of_-0.99_ang": ["Ga 0.000 0.000 0.000", "P 1.788 1.032 -0.747", "P 0.000 -2.065 -0.747", "P -1.788 1.033 -0.747", "P 0.000 0.000 2.210", "B 1.640 2.821 -0.017", "B 3.263 0.009 -0.017", "B -1.623 -2.831 -0.017", "B 1.624 -2.831 -0.017", "B -3.263 0.009 -0.017", "B -1.640 2.821 -0.017", "B 1.636 0.944 -2.682", "B 0.000 -1.889 -2.683", "B -1.636 0.944 -2.683", "B 1.629 0.940 2.691", "B 0.001 -1.881 2.691", "B -1.628 0.940 2.691"], "at_the_reference": ["Ga 0.000 0.000 0.000", "P 1.789 1.032 -0.738", "P 0.000 -2.065 -0.738", "P -1.789 1.032 -0.739", "P 0.000 0.000 2.197", "B -3.261 0.006 -0.007", "B -1.636 2.821 -0.007", "B 1.637 2.821 -0.007", "B 3.262 0.006 -0.007", "B -1.625 -2.828 -0.007", "B 1.625 -2.828 -0.007", "B -1.629 -0.941 2.674", "B 0.000 1.881 2.674", "B 1.630 -0.941 2.674", "B 1.637 0.945 -2.674", "B 0.000 -1.890 -2.674", "B -1.637 0.945 -2.674"]}, "run_times": ["r²SCAN relaxation of the perfect crystal, in VASP (2 atoms): 55 s on 16 vCPUs (Intel Xeon).", "r²SCAN relaxation of a fault, with single points of it and of the perfect crystal, in VASP (28 atoms): 239 s on 32 vCPUs (AMD EPYC).", "a search of a guest's sites and forms on the learned potential PET-MAD (336 atoms): 205 s on 16 vCPUs (AMD EPYC).", "r²SCAN runs of the wide cell without a guest, in VASP, 2 runs (336 atoms): 1,214 to 25,003 s each on 32 vCPUs (AMD EPYC).", "r²SCAN relaxation and single point of a guest at one site, in VASP, 6 runs (336 atoms): 6,947 to 16,249 s each on 32 vCPUs (AMD EPYC, Intel Xeon).", "HSE06 single points on r²SCAN's structures, in VASP, 3 runs (336 atoms): 2,289 to 4,132 s each on 32 vCPUs (AMD EPYC, Intel Xeon).", "PBEsol search for the perfect crystal's volume, in VASP (2 atoms): 14 s on 16 vCPUs (AMD EPYC).", "PBEsol single points on r²SCAN's structures, in VASP, 3 runs (336 atoms): 338 to 706 s each on 32 vCPUs (AMD EPYC)."]}